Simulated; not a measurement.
{"series": "Adsorption of compounds of Ti on Si₀.₅Ge₀.₅(100)-(2×1), with one H on each dimer atom", "what_changes": "the ligands", "about": "These values are gathered from the members' own records, and the series may have further members that aren't given here. A pair of members is compared in the methods that have both. The methods disagree on it if two put it in opposite orders, each by more than any stated margin, and it's otherwise too close to tell if one is within that margin. Signs are counted likewise. A percentage is null where the mean size is within the margin. Agreement between methods doesn't show that they're right.", "quantities": [{"quantity": "adsorption energy, in eV", "methods_and_checks": ["Plane-wave PAW DFT, with one adsorbate in a periodic slab's cell. A learned potential proposed the poses, r²SCAN+rVV10 relaxed the best, and the other functionals took its lowest structure, which they relaxed again on metals and left as it was elsewhere, so another form may be lower in them. Each value is for the lowest structure found in which the adsorbate stays whole, counted from the clean slab and the free adsorbate, and is negative for binding. A member that reacted in every start, or in effect in its lowest structure, is missing. Reactions weren't searched for and no barrier was calculated, so a member with no remark on a lower product may be only metastable too. Members can also differ in their cell, as each one's coverage shows, and unlike surfaces in their slab's thickness and in how fully they're ended."], "members": [{"member": "TiF4", "note": "0.8 per nm²; Ti partly bonded to the surface's H at 2.56 Å; its class is unchecked against measurements", "r²SCAN+rVV10": -0.38, "rev-vdW-DF2": -0.25, "RPBE-D3": -0.32, "HSE06-D3": -0.43, "ωB97M-V": -0.37}, {"member": "TiCl4", "note": "0.8 per nm²; no bond to the surface; its class is unchecked against measurements", "r²SCAN+rVV10": -0.4, "rev-vdW-DF2": -0.35, "RPBE-D3": -0.45, "HSE06-D3": -0.61, "ωB97M-V": -0.5}, {"member": "TiBr4", "note": "0.8 per nm²; no bond to the surface; its class is unchecked against measurements", "r²SCAN+rVV10": -0.42, "rev-vdW-DF2": -0.38, "RPBE-D3": -0.5, "HSE06-D3": -0.67, "ωB97M-V": -0.53}, {"member": "TiI4", "note": "0.8 per nm²; no bond to the surface; its class is unchecked against measurements", "r²SCAN+rVV10": -0.49, "rev-vdW-DF2": -0.46, "RPBE-D3": -0.58, "HSE06-D3": -0.84, "ωB97M-V": -0.64}, {"member": "Ti(OMe)4", "note": "0.8 per nm²; no bond to the surface; counted from the monomer, though its vapour can be largely dimers; its class is unchecked against measurements", "r²SCAN+rVV10": -0.58, "rev-vdW-DF2": -0.48, "RPBE-D3": -0.56, "HSE06-D3": -0.68, "ωB97M-V": -0.69}, {"member": "Ti(NMe2)4", "note": "0.8 per nm²; no bond to the surface; its class is unchecked against measurements", "r²SCAN+rVV10": -0.65, "rev-vdW-DF2": -0.6, "RPBE-D3": -0.63, "HSE06-D3": -0.79, "ωB97M-V": -0.77}, {"member": "Ti(OiPr)4", "note": "0.4 per nm²; no bond to the surface; its class is unchecked against measurements", "r²SCAN+rVV10": -0.76, "rev-vdW-DF2": -0.72, "RPBE-D3": -0.76, "HSE06-D3": -0.95, "ωB97M-V": -0.93}], "agreement": {"margin": 0.05, "all methods": {"on_each_member's_sign": {"agree": 7, "disagree": 0}, "on_each_pair's_order": {"agree": 15, "disagree": 1, "too_close_to_tell": 5}}, "rev-vdW-DF2 against r²SCAN+rVV10": {"on_each_member's_sign": {"agree": 7, "disagree": 0}, "on_each_pair's_order": {"agree": 17, "disagree": 0, "too_close_to_tell": 4}, "mean_difference": 0.0629, "mean_absolute_difference_as_percent_of_the_mean_size": 12.0, "mean_absolute_difference_in_changes_between_members_as_percent_of_their_mean_size": 23.9}, "RPBE-D3 against r²SCAN+rVV10": {"on_each_member's_sign": {"agree": 7, "disagree": 0}, "on_each_pair's_order": {"agree": 16, "disagree": 0, "too_close_to_tell": 5}, "mean_difference": -0.0171, "mean_absolute_difference_as_percent_of_the_mean_size": 8.7, "mean_absolute_difference_in_changes_between_members_as_percent_of_their_mean_size": 40.0}, "HSE06-D3 against r²SCAN+rVV10": {"on_each_member's_sign": {"agree": 7, "disagree": 0}, "on_each_pair's_order": {"agree": 15, "disagree": 1, "too_close_to_tell": 5}, "mean_difference": -0.184, "mean_absolute_difference_as_percent_of_the_mean_size": 35.1, "mean_absolute_difference_in_changes_between_members_as_percent_of_their_mean_size": 70.6}, "ωB97M-V against r²SCAN+rVV10": {"on_each_member's_sign": {"agree": 7, "disagree": 0}, "on_each_pair's_order": {"agree": 17, "disagree": 0, "too_close_to_tell": 4}, "mean_difference": -0.107, "mean_absolute_difference_as_percent_of_the_mean_size": 20.9, "mean_absolute_difference_in_changes_between_members_as_percent_of_their_mean_size": 36.1}}}]}